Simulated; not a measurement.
{"formula": "RaAgF6", "space_group": "R-3m", "property": "magnetic ground state among collinear orders", "method": {"name": "r²SCAN", "program": "dft", "known_error": "On oxides and halides that come out as metals without a U in our tests, it told rightly whether a magnet has a net moment or is an antiferromagnet in 25 of 44, and gave moments to 32 of 38 that have no magnetic order."}, "notes": ["The moments are spins alone, and a site's is that within a sphere whose radius is about 0.4 of its atom's shortest bond.", "The values with spin–orbit coupling rest on a further run, with no atom moved and the spins started along c. All the others leave it out.", "The polarisation is averaged over about 0.1 eV.", "Nearly all the compounds of Ra from which the hull is built are copies of like elements' compounds, so a missing competing phase is likelier than usual.", "Without a U, r²SCAN can turn an insulating oxide or halide with moments into a metal.", "r²SCAN can give a metal moments that are too large, or that the real one lacks, and can choose the wrong order."], "caution": "Some of these results are doubtful; see the notes after them.", "structure": {"cell": {"a": 7.661, "c": 7.371}, "sites": [["Ag", "3a", 0, 0, 0], ["Ra", "3b", 0, 0, 0.5], ["F", "18h", 0.1169, 0.8831, 0.167]], "relaxed_in": "r²SCAN", "starting_structure": "a guess, made by putting other elements into another crystal's structure, with its cell estimated from like compounds, by learned potentials and a fit to DFT's volumes"}, "values": {"magnetic_order": "ferromagnetic", "kind_of_order_is_decided_in_this_method": false, "net_moment_μB_per_formula_unit": 1.0, "magnetisation_T": 0.093, "site_moments_μB": {"Ag": 0.46, "F": 0.08}, "spin_polarisation_at_fermi_level_percent": 100, "whole_band_gap_of_the_insulating_spin_eV": 1.85, "with_spin_orbit": {"sizes_of_spin_moments_μB": {"Ag": 0.46}, "net_spin_moment_μB_per_formula_unit": 1.0}, "without_it_on_the_same_k_points": {"sizes_of_spin_moments_μB": {"Ag": 0.46}, "net_spin_moment_μB_per_formula_unit": 1.0}, "list_of_orders": [{"order": "parallel spins", "energy_meV_per_magnetic_atom": 0}, {"order": "spins opposed in all of the Ag–Ag pairs at 5.06 Å and none at 6.61 Å", "energy_meV_per_magnetic_atom": 3.7}, {"order": "spins opposed in 1/3 of the Ag–Ag pairs at 5.06 Å and 1/3 at 6.61 Å", "energy_meV_per_magnetic_atom": 15.5}, {"order": "spins opposed in 2/3 of the Ag–Ag pairs at 5.06 Å and 2/3 at 6.61 Å", "energy_meV_per_magnetic_atom": 39}]}, "ground_state": {"method": "r²SCAN", "program": "dft", "energy_above_hull_meV_per_atom": 0}, "notes_on_the_results": {"notes": ["By their coarse meshes of k-points, the list's energies can be several meV off.", "The magnetic order is undecided, since the lowest states are too close to rank with confidence. One of them has opposed spins and no net moment, and the values are for another.", "This is the lowest state found from nine collinear starts. The list's distances and energies, per Ag, are from rougher runs with fewer k-points, on the structure relaxed from parallel spins. With the full k-points, and relaxed only where that promised a gain, the best other state lies 1.5 meV per Ag higher. The list leaves out further states, from +42 up.", "The Ag ions lie on a symmetry axis and, by a rough count from the net moment, may have their d level partly filled. Uniform strains that split it led to no clearly lower state, but no run started from a Jahn–Teller distortion that alternates from ion to ion. So r²SCAN could have missed a gap that needs such a distortion, or an order of the orbitals or charges.", "It is a half-metal, with its gap in the minority spin."]}}